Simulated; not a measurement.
{"reaction": "HfCpCl3 + Si(OH)3(Si(OH)3) → Hf(Si(OH)3)Cl3 + Si(OH)3(cyclo[CHCHCHCHCH])", "site": "Si(OH)3(Si(OH)3) stands for an oxygen vacancy, which is an Si–Si bond. The surface is silica.", "what": "Exchange. It breaks Hf–C and Si–Si, and makes Hf–Si and Si–C.", "abbreviations": {"Cp": "cyclopentadienyl, C5H5"}, "about": "In area-selective deposition, unwanted growth often starts at a few sites or flaws of the surface that should stay bare. This is one first reaction at such a site, of a precursor, a fragment of one, an inhibitor, a co-reactant or a by-product. The second reactant is a small molecule that stands for one site of a surface, and its other groups only cap the bonds that would go on into the solid. It's free in the gas, so it lacks the solid's stiffness, crowding and neighbouring sites, and a cap that bends round and binds can set a value or a trend. Each molecule is taken as a monomer, though some dimerise, as many of Al's do. The entropies and rates are those of two free molecules, so they don't give a chance of sticking to a surface. The reaction was listed by rule, so the same pair may react faster in another way, and its molecules may never have been made. A complex may be held by a cap, and needn't be the lowest. Formulas show which atoms were joined at the start, and no multiple bonds.", "method": {"program": "PySCF 2.15.1, in Gaussian basis sets with density fitting. Elements beyond Kr have scalar-relativistic core potentials, and lighter ones no relativity.", "search": "The learned potential OrbMol-v2 searched each molecule's shapes, conformers and spins. It sought the path from random guesses with the bonds half made, and by drawing the free molecules together, and followed each saddle down on both sides. Isomers of one complex are taken to interconvert freely.", "structures": "The lowest few forms of each molecule and the lowest path's saddles were relaxed in ωB97X-D3(BJ), in def2-TZVP with def2-SVP on C and H. So were that path's intermediates, and the reactants' complex and the deepest one where the potential binds them by over 34 kJ/mol, in one whole spin. That functional also gave the harmonic vibrations (by finite differences), the dipoles, the Mayer bond orders and the Hirshfeld charges, whose free atoms are spherical, spin-restricted Hartree–Fock ones.", "energies": "Single points on those structures in def2-TZVPD, with no counterpoise correction. ωB97M-V is the main method, and each molecule has the spin that is lowest in it. Open shells are unrestricted, and so is a singlet saddle, pair's complex or molecule with a partly filled d shell, where ωB97X-D3(BJ) finds that lower. Those states were tested for stability only in that functional, from which the others start. The d⁰ molecules of Cr, Ru and Os were tested too, unless a doubt says otherwise, but are taken as open shells only where all four functionals prefer that by 8 kJ/mol or more, since exact exchange favours it. Other singlet molecules are restricted and untested. r²SCAN has no exact exchange, and usually puts barriers too low. Spin–orbit coupling is left out, but for the levels of free O, OH and halogen atoms, which are from separate first-order PBE0 runs in our DFT code.", "CCSD(T)": "On restricted Hartree–Fock orbitals with a frozen core, in def2-TZVPP, plus MP2's change on going to def2-QZVPP. It isn't extrapolated to a complete basis. Transition metals' outer s and p shells, and the d shells of Ga to Br and In to I, are correlated in these valence bases with no counterpoise correction, which overbinds their saddles and complexes (by up to 26 kJ/mol, or 39%, in a few tests in MP2).", "thermal_terms": "Ideal gases at 1 bar, of rigid rotors with unscaled harmonic vibrations, each in one conformer. The entropy of modes under about 100 cm⁻¹ is damped by Grimme's formula. All the methods share these terms."}, "known_errors": ["Against measurements on small molecules, ωB97M-V missed three of our five marks. Its reaction enthalpies are off by 7 kJ/mol on average (8%) in 27 cases with no transition metal, which passed, and by 20 (24%) in 14 with one, which missed. Its 16 rates of abstraction are off threefold on average, which passed. Its 12 other rates are off twentyfold, and their changes between like cases by 106%, which missed. The worst are its only two of transition metals: Ti(NMe2)4 with NH3 is ten million times too slow, for no known reason, and Fe(CO)4 with H2, which changes spin, 20,000 times too fast. Its 20 activation energies are off by 7 kJ/mol (42%), which missed. In that order CCSD(T), which lacks that Ti case, is off by 6%, 16%, elevenfold, eightfold and 21%. Four more cases have no calculated rate. Nearly all the rates are of silanes and germanes, and none is of Mo, W, Ru, Rh or Ir, nor of an exchange between centres, a silylation, an addition to an oxo or a transfer of O.", "In 47 random cases with a rate, most of them small, a separate search from other random starts gave one over ten times higher in 1 (2%), by 300,000 times, and over ten times lower in 2.", "DFT refines only the potential's lowest saddle for a stage, unless that fails. ", "No site's model was checked against a measurement on a surface. So a small difference between two sites may be chance."], "molecules": {"HfCpCl3": {"spin": "singlet", "reacting_bonds": ["Hf–C 2.47 Å, order 0.37; summed over that group's 5 donor atoms, 1.82"], "charges_e": ["Hf +0.56"], "dipole_D": 4.32, "symmetry_number": 1}, "Si(OH)3(Si(OH)3)": {"spin": "singlet", "reacting_bonds": ["Si–Si 2.32 Å, order 0.88"], "charges_e": ["Si +0.42"], "dipole_D": 0.12, "symmetry_number": 2}, "Hf(Si(OH)3)Cl3": {"spin": "singlet", "reacting_bonds": ["Hf–Si 2.63 Å, order 0.88"], "charges_e": ["Hf +0.56"], "dipole_D": 4.19, "symmetry_number": 1}, "Si(OH)3(cyclo[CHCHCHCHCH])": {"spin": "singlet", "reacting_bonds": ["Si–C 1.88 Å, order 0.95"], "charges_e": ["Si +0.52"], "dipole_D": 0.96, "symmetry_number": 1}}, "paths": [{"whole_spin": "singlet", "tries": 684, "path": "The lowest found, which DFT didn't confirm whole, so it has no rate. A lower one may exist.", "stages": [{"no_saddle_in_DFT": "The potential has one between the reactants' complex and an intermediate that of the reacting bonds has only the old Si–Si and the new Si–C. DFT converged one from it, but its descents didn't reach those minima."}, {"no_saddle_in_DFT": "The potential has one between an intermediate that of the reacting bonds has only the old Si–Si and the new Si–C and the products' complex. DFT converged one from it, but its descents didn't reach those minima."}], "lowest_complexes_found": [{"what": "the reactants' complex", "parting": ["Hf–C 2.48 Å, order 0.39; summed over that group's 5 donor atoms, 1.94", "Si–Si 2.31 Å, order 0.89"], "forming": ["Hf–Si 3.60 Å, order 0.00", "Si–C 4.43 Å, order 0.00"], "other_bonds_between_the_two": ["Hf–O 2.34 Å, order 0.33", "Hf–O 2.32 Å, order 0.40"], "charge_on_the_first_reactants_atoms_e": -0.2}]}], "doubts": ["Some of these results are doubtful; see the notes after them."], "notes_on_the_results": {"doubts": ["In the product the new group has bent back and binds the metal again (Hf–O 2.21 Å, order 0.41), which lowers its enthalpy and entropy. A surface may not allow that, unless it's by a neighbouring group of the site itself."]}, "run_times": ["search over shapes, conformers and spins, with the learned potential OrbMol-v2, 4 runs (11 to 17 atoms): 52 to 61 s each on 4 vCPUs (AMD EPYC).", "ωB97X-D3(BJ) relaxations and vibrations, and single points in four functionals, in PySCF, 3 runs (14 to 17 atoms): 511 to 1,043 s each on 8 vCPUs (AMD EPYC).", "ωB97X-D3(BJ) relaxations and vibrations, and single points in four functionals, in PySCF (11 atoms): 788 s on 16 vCPUs (AMD EPYC).", "search for a reaction's path, with the learned potential OrbMol-v2, 2 runs (28 atoms): 1,883 to 6,142 s each on 16 vCPUs (AMD EPYC, Intel Xeon).", "ωB97X-D3(BJ) saddle search and vibrations, and single points in four functionals, in PySCF, 2 runs (28 atoms): 22,007 to 43,934 s each on 32 vCPUs (AMD EPYC, Intel Xeon).", "ωB97X-D3(BJ) relaxation of a complex, its vibrations, and single points in four functionals, in PySCF (28 atoms): 5,354 s on 32 vCPUs (AMD EPYC).", "ωB97X-D3(BJ) relaxation of a complex, in PySCF (28 atoms): 6,908 s on 32 vCPUs (AMD EPYC).", "CCSD(T) in a triple-zeta basis, and MP2 in that and a quadruple-zeta one, in PySCF, 2 runs (14 to 17 atoms): 2,696 to 5,719 s each on 32 vCPUs (AMD EPYC).", "CCSD(T) in a triple-zeta basis, and MP2 in that and a quadruple-zeta one, in PySCF, 2 runs (11 to 14 atoms): 1,543 to 3,086 s each on 16 vCPUs (AMD EPYC)."]}